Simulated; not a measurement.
{"reaction": "Ru(EtCp)2 + F → Ru(cyclo[C(CH2CH2)CHCHCHCH])(EtCp) + HF", "what": "Abstraction in the gas: F takes H from C.", "abbreviations": {"EtCp": "ethylcyclopentadienyl, C7H9"}, "about": "One reaction of two uncharged molecules in the gas. The first is a precursor for atomic layer or chemical vapour deposition, a fragment of one or the product of its earlier exchanges, and the other a co-reactant, etchant, by-product or radical that it may meet. Such reactions run where doses overlap, and are only analogues of those on a surface. The reaction was listed by rule, so the same pair may react faster in another way, and its molecules may never have been made. Each is taken as a monomer, though some, such as BH3 and many of Al's, dimerise. Formulas show which atoms are joined, and no multiple bonds.", "method": {"program": "PySCF 2.15.1, in Gaussian basis sets with density fitting. Elements beyond Kr have scalar-relativistic core potentials, and lighter ones no relativity.", "search": "The learned potential OrbMol-v2 searched each molecule's shapes, conformers and spins. It sought the path from random guesses with the bonds half made, and by drawing the free molecules together, and followed each saddle down on both sides. Isomers of one complex are taken to interconvert freely.", "structures": "The lowest few forms of each molecule and the lowest path's saddles were relaxed in ωB97X-D3(BJ), in def2-TZVP with def2-SVP on C and H. So were that path's intermediates, and the reactants' complex and the deepest one where the potential binds them by over 34 kJ/mol, in one whole spin. That functional also gave the harmonic vibrations (by finite differences), the dipoles, the Mayer bond orders and the Hirshfeld charges, whose free atoms are spherical, spin-restricted Hartree–Fock ones.", "energies": "Single points on those structures in def2-TZVPD, with no counterpoise correction. ωB97M-V is the main method, and each molecule has the spin that is lowest in it. Open shells are unrestricted, and so is a singlet saddle, pair's complex or molecule with a partly filled d shell, where ωB97X-D3(BJ) finds that lower. Those states were tested for stability only in that functional, from which the others start. The d⁰ molecules of Cr, Ru and Os were tested too, unless a doubt says otherwise, but are taken as open shells only where all four functionals prefer that by 8 kJ/mol or more, since exact exchange favours it. Other singlet molecules are restricted and untested. r²SCAN has no exact exchange, and usually puts barriers too low. Spin–orbit coupling is left out, but for the levels of free O, OH and halogen atoms, which are from separate first-order PBE0 runs in our DFT code.", "thermal_terms": "Ideal gases at 1 bar, of rigid rotors with unscaled harmonic vibrations, each in one conformer. The entropy of modes under about 100 cm⁻¹ is damped by Grimme's formula. All the methods share these terms.", "rates": "Transition-state theory from the free reactants over each saddle, with Eckart's tunnelling. That is in series with their meeting, as hard spheres 5 Å across, and with the products' parting, by detailed balance with such a meeting (or for a single product, with its falling apart at kT/h). They're forward rates, in the limit of high pressure, with any complex in a steady state. An error of 10 kJ/mol changes one eightfold at 300 °C. The shared entropies' error can be tenfold too, and isn't in the spread."}, "known_errors": ["Against measurements on small molecules, ωB97M-V missed three of our five marks. Its reaction enthalpies are off by 7 kJ/mol on average (8%) in 27 cases with no transition metal, which passed, and by 20 (24%) in 14 with one, which missed. Its 16 rates of abstraction are off threefold on average, which passed. Its 12 other rates are off twentyfold, and their changes between like cases by 106%, which missed. The worst are its only two of transition metals: Ti(NMe2)4 with NH3 is ten million times too slow, for no known reason, and Fe(CO)4 with H2, which changes spin, 20,000 times too fast. Its 20 activation energies are off by 7 kJ/mol (42%), which missed. In that order CCSD(T), which lacks that Ti case, is off by 6%, 16%, elevenfold, eightfold and 21%. Four more cases have no calculated rate. Nearly all the rates are of silanes and germanes, and none is of Mo, W, Ru, Rh or Ir, nor of an exchange between centres, a silylation, an addition to an oxo or a transfer of O.", "In 47 random cases with a rate, most of them small, a separate search from other random starts gave one over ten times higher in 1 (2%), by 300,000 times, and over ten times lower in 2.", "DFT refines only the potential's lowest saddle for a stage, unless that fails. "], "molecules": {"Ru(EtCp)2": {"spin": "singlet", "reacting_bonds": ["C–H 1.10 Å, order 0.97"], "charges_e": ["Ru +0.30", "C -0.12"], "dipole_D": 0.2, "symmetry_number": 2}, "F": {"spin": "doublet", "dipole_D": 0.0, "symmetry_number": 1}, "Ru(cyclo[C(CH2CH2)CHCHCHCH])(EtCp)": {"spin": "doublet", "charges_e": ["Ru +0.29"], "dipole_D": 0.53, "symmetry_number": 1}, "HF": {"spin": "singlet", "reacting_bonds": ["F–H 0.93 Å, order 0.97"], "charges_e": ["F -0.22"], "dipole_D": 1.9, "symmetry_number": 1}}, "reaction_enthalpy_at_298_K_kJ_mol": {"ωB97M-V": -139.3, "PW6B95-D3(BJ)": -141.0, "PBE0-D3(BJ)": -141.6, "r²SCAN-D4": -154.2, "range": "14.9 kJ/mol, 10% of their mean size", "signs": "agree"}, "of_which_zero_point_kJ_mol": -15.2, "reaction_entropy_at_298_K_J_mol_K": 26.1, "ωB97M-V_reaction_free_energy_at_1_bar_kJ_mol": {"100 °C": -149.3, "200 °C": -152.6, "300 °C": -156.0, "400 °C": -159.6}, "paths": [{"whole_spin": "doublet", "tries": 200, "path": "The lowest that one search found. A lower one may exist.", "another_search": "Those tries were in two searches, of which the other gave a path that DFT didn't confirm whole.", "stages": [{"no_barrier": "On the potential the free reactants can fall together into the products' complex with no barrier. ωB97X-D3(BJ) single points at 17 places on that approach, from +7 to -122 kJ/mol over those molecules in their lowest spins, show none over 4 kJ/mol, though one between two of them wouldn't show, and that functional and basis tend to bind more than ωB97M-V does."}], "lowest_complexes_found": [{"what": "the reactants' complex", "enthalpy_over_the_free_reactants_at_298_K_kJ_mol": {"ωB97M-V": -164.8, "PW6B95-D3(BJ)": -173.6, "PBE0-D3(BJ)": -160.7, "r²SCAN-D4": -196.3, "range": "35.6 kJ/mol, 20% of their mean size", "signs": "agree"}, "entropy_at_298_K_J_mol_K": -110.5, "parting": ["C–H 1.10 Å, order 0.96"], "forming": ["F–H 2.41 Å, order 0.03"], "other_bonds_between_the_two": ["Ru–F 2.31 Å, order 0.43"], "charge_on_the_first_reactants_atoms_e": 0.41, "spin_on_them": 0.78}, {"what": "the products' complex", "enthalpy_over_the_free_reactants_at_298_K_kJ_mol": {"ωB97M-V": -170.7, "PW6B95-D3(BJ)": -170.4, "PBE0-D3(BJ)": -173.3, "r²SCAN-D4": -189.0, "range": "18.6 kJ/mol, 11% of their mean size", "signs": "agree"}, "entropy_at_298_K_J_mol_K": -100.1, "parting": ["C–H 4.10 Å, order 0.00"], "forming": ["F–H 0.95 Å, order 0.89"], "charge_on_the_first_reactants_atoms_e": 0.24, "spin_on_them": 1.0}]}], "rates": {"no_saddle": "The methods enter only by the reaction's free energy, so their agreement says nothing of the rate's error.", "°C": [100, 200, 300, 400], "log10_rate_constant_cm3_per_molecule_and_s": {"hard spheres": [-9.3, -9.2, -9.2, -9.2]}, "ωB97M-V_log10_chance_per_collision": [0.0, 0.0, 0.0, 0.0], "ωB97M-V_limited_at_300_°C_by": "the reactants' meeting, so this is only a ceiling, and the need to line up can make the real rate far lower"}, "run_times": ["search over shapes, conformers and spins, with the learned potential OrbMol-v2, 2 runs (32 to 33 atoms): 310 s each on 16 vCPUs (AMD EPYC).", "ωB97X-D3(BJ) relaxations and vibrations, and single points in four functionals, in PySCF, 2 runs (32 to 33 atoms): 4,807 to 6,716 s each on 16 vCPUs (AMD EPYC).", "ωB97X-D3(BJ) relaxations and vibrations, and single points in four functionals, in PySCF, 2 runs (1 to 2 atoms): 7 to 10 s each on 4 vCPUs (AMD EPYC, Intel Xeon).", "search over shapes, conformers and spins, with the learned potential OrbMol-v2 (2 atoms): 12 s on 4 vCPUs (AMD EPYC).", "search for a reaction's path, with the learned potential OrbMol-v2, 2 runs (34 atoms): 1,496 to 3,902 s each on 16 vCPUs (AMD EPYC).", "ωB97X-D3(BJ) saddle search and vibrations, and single points in four functionals, in PySCF (34 atoms): 30,406 s on 16 vCPUs (AMD EPYC).", "ωB97X-D3(BJ) relaxation of a complex, its vibrations, and single points in four functionals, in PySCF, 4 runs (34 atoms): 8,382 to 17,747 s each on 16 vCPUs (AMD EPYC).", "ωB97X-D3(BJ) single points along a path, in PySCF (34 atoms): 2,718 s on 16 vCPUs (AMD EPYC)."]}